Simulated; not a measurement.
{"formula": "BaRh5P3", "space_group": "Cmcm", "property": "orbital make-up of the electronic states", "method": {"name": "r²SCAN, with Löwdin's projections of the states", "program": "our DFT code", "known_error": "In our tests on 61 crystals, our DFT code and VASP agreed within 0.05 eV on a centre and 1 point on a share nine times in ten, but another choice of orbitals often changes a share by 10 to 60% of itself, and typically moves a centre by 0.1 eV, or by 0.3 for an early metal's d and 0.7 for a metal's p."}, "notes": ["Our DFT code projects the states on free atoms' orbitals, made orthogonal by Löwdin's method, and our own script averages over energy, so counts and shares are approximate.", "A shell's centre is the mean energy of the middle 80% of its filled states, over all its element's atoms, and its marks are the means around their 10% and 90% points. Its count includes its share of the bonds, so a formally empty shell has one too.", "Energies are from the Fermi level, and states are counted down to −12 eV, or −17 for Ba 5p and P 3p. A shell may have gaps between its marks, so its centre is a mean and needn't be a level. Weight in a distant band can pull a mark far out, and the centre too.", "Densities of states are of both spins, and are converged to about 5%, except beside narrow peaks and in dips. Those at the Fermi level are averaged over about 0.1 eV, so beside a steep edge they take in its tail.", "The rest of the states lies in shells that aren't named, such as most elements' outer s, or in no orbital, as between the atoms. Most metals' empty p shells aren't projected on, so their neighbours' counts and shares take in part of that weight.", "The empty d shell of Ba is projected on for the shares, and not for the counts.", "The d shell of Ba is wide enough to take in part of the neighbours' states, so its weight at the Fermi level can be too high.", "These states are calculated without spin–orbit coupling, which would split Ba 5p."], "structure": {"cell": {"a": 3.888, "b": 12.244, "c": 12.383}, "sites": [["Ba", "4c", 0, 0.1593, 0.25], ["Rh", "4a", 0, 0, 0], ["Rh", "8f", 0, 0.2056, 0.5694], ["Rh", "8f", 0, 0.4396, 0.1405], ["P", "4c", 0, 0.8917, 0.25], ["P", "8f", 0, 0.3858, 0.5365]], "relaxed_in": "r²SCAN", "starting_structure": "a guess, made by putting other elements into a known structure and scaling its cell"}, "values": {"filled_shells": {"Ba 5p": {"electrons_per_atom": 6.0, "centre_eV": -13.08, "lower_mark_eV": -13.7, "upper_mark_eV": -11.3}, "Rh 4d": {"electrons_per_atom": 8.3, "centre_eV": -2.88, "lower_mark_eV": -5.7, "upper_mark_eV": -0.9}, "P 3p": {"electrons_per_atom": 3.5, "centre_eV": -4.73, "lower_mark_eV": -6.8, "upper_mark_eV": -1.3}}, "states_at_the_fermi_level_per_eV_per_atom": 0.35, "mean_states_per_eV_per_atom_in_ranges_from_the_fermi_level": {"−1.5 to 0 eV": 0.87, "−0.3 to 0 eV": 0.43, "0 to 0.3 eV": 0.42, "0 to 1.5 eV": 0.43}, "shares_at_the_fermi_level_percent": {"Rh 4d": 69, "P 3p": 18, "Ba 5d": 5, "the rest": 8}, "states_at_the_fermi_level_per_eV_per_atom_of_its_element": {"Ba 5d": 0.14, "Rh 4d": 0.43, "P 3p": 0.19}}, "ground_state": {"method": "r²SCAN", "program": "our DFT code", "energy_above_hull_meV_per_atom": 75, "magnetic_order": "none"}, "notes_on_the_results": {"notes": ["Within 1.5 eV of the Fermi level the density of states, per eV and atom and averaged over about 0.1 eV, is highest (1.55) at the lower end of that range. Within 1.5 eV of the Fermi level it is lowest (0.32) at +1.00 eV."]}, "run_times": {"this_property": ["Our DFT code, r²SCAN single point with density of states, 2 runs (18 atoms, 300 k-points, 1,944-point k-mesh for the density of states): 2.2 to 2.6 min each on 16 vCPUs (Intel Xeon).", "Of these, the runs added for the analysis of the shells (methods run: r²SCAN) used 42 vCPU-minutes.", "Of these, the runs added for the analysis of the Fermi level (methods run: r²SCAN) used 36 vCPU-minutes.", "A calculation may also rest on runs that weren't added for it."]}}